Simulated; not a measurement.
{"material": "Cmc2₁ Ca₃Ti₂O₇(100) on P2₁/c La₂Si₂O₇(011)", "family": "junctions of semiconductors and insulators", "design": {"substrate": "La2Si2O7", "film": "Ca3Ti2O7", "fit": 1}, "method": "One abrupt interface between two stoichiometric slabs in vacuum, at 0 K, with the film strained to the substrate. Indices are on the axes of each space group's standard setting. Each crystal was relaxed beforehand in r²SCAN+rVV10 in VASP. The learned potential PET-MAD ranked its faces and endings, and with D3 chose the arrangement, and but for magnetic metals and some other magnets set the film's thinning and inner displacements and each slab's far face, which DFT holds as they are. r²SCAN+rVV10 in our DFT code (PAW, 480 eV, dipole correction) relaxed up to 6 Å on each side of the interface, and the same atoms of each slab alone, for up to three pairs of endings. The values are those of the pair with the highest work of separation less the cost of its two cuts, which is the potential's less what the bare slabs gain in DFT. Band edges are those of the unstrained bulk crystals in HSE06, plus any spin–orbit shift from r²SCAN in VASP, lined up by the atoms' potentials in each slab's middle, and followed to the interface along any field there.", "check_against_measurements": {"summary": "The valence offsets were compared with published measurements on 103 pairs, whatever face was measured, and the conduction offsets on 40, many of them derived from measured gaps. They were 0.91 and 0.93 eV off (root mean square). Half of the valence offsets were within 0.38 eV, but 19 missed by over 1 eV, and the worst by 3.9 eV. Sorted afterwards, those with a face that is said to be made neutral by a partly filled plane, or with a warning of a field, did no better than predicting no change, and those with a gap of over 6 eV were about 1.2 eV off. The work and the dipole are unchecked. About a fifth of the library was added after this comparison: most of its magnets, ordered alloys and semimetals, every crystal of over 24 atoms, and those with Pr, Nd or a noble gas.", "properties": {"valence offset": {"bar": "missed, with a mean error in a change of 0.92 eV, against a bar of 0.35 and 1.76 for predicting no change", "least_change_taken_as_resolved": "0.95 eV"}, "conduction offset": {"bar": "missed, with a mean error in a change of 0.70 eV, against a bar of 0.35 and 1.42 for predicting no change", "least_change_taken_as_resolved": "0.95 eV"}}}, "known_limit": "Our DFT code often warns that a k-mesh, which is shifted off Γ, lacks the crystal's symmetry. For 107 bulk crystals with that warning, the HSE06 gaps were within 0.1 eV of VASP's. Its effect on the slabs is untested.", "warnings": ["Only those faces of La₂Si₂O₇ that have small cells were tried, so it may have one of lower energy.", "Nothing tests how far the two crystals would react in time, or whether this interface could be grown. Other faces, endings or oxygen contents can give very different values."], "caution": "Some of these results are doubtful; see the notes after them.", "substrate": {"formula": "La2Si2O7", "space_group": "P2_1/c", "lattice_lengths_A": [5.424, 8.746, 14.177], "face": "(011)", "cells_in_the_ending": 1, "outer_planes_before_relaxing": "La, La at 0.4 Å, O₂ at 0.9 Å, O₃ at 1.4 Å (the cut goes through a plane of La₂O, and leaves it partly filled, with La)", "on_the_relaxed_bare_face": "each element's outermost atom lies at a depth of 0.0 Å for La, 0.2 Å for O and 1.2 Å for Si", "hse06_gap_eV": 6.95, "r2scan_rvv10_gap_without_spin_orbit_coupling_eV": 5.57, "spin_orbit_coupling_included": true, "bare_ionisation_energy_eV": 5.21, "bare_electron_affinity_eV": -1.74}, "film": {"formula": "Ca3Ti2O7", "space_group": "Cmc2_1", "lattice_lengths_A": [19.41, 5.4, 5.436], "face": "(100)", "cells_in_the_ending": 1, "outer_planes_before_relaxing": "Ca₂O₂, Ti₂O₂ at 1.8 Å, O₂ at 2.2 Å", "on_the_relaxed_bare_face": "each element's outermost atom lies at a depth of 0.0 Å for O, 0.2 Å for Ca and 1.9 Å for Ti", "note": "The lattice lengths are the unstrained crystal's, and the bare levels the strained film's.", "hse06_gap_eV": 4.03, "r2scan_rvv10_gap_without_spin_orbit_coupling_eV": 2.87, "spin_orbit_coupling_included": false, "bare_ionisation_energy_eV": 5.27, "bare_electron_affinity_eV": 1.24}, "fit": "3 cells of Ca₃Ti₂O₇(100) on 1 of La₂Si₂O₇(011), with [001] along [100], in 85.6 Å² and 276 atoms; the film is strained by −0.2% and −2.6% in the plane and +1.4% along its normal", "values": {"valence_offset_eV": 0.55, "conduction_offset_eV": -2.37, "work_of_separation_J_per_m2": 1.23, "shortest_distance_across_A": 2.28, "interface_dipole_eV": 0.61, "alignment": "straddling (type I), with the lower conduction edge in Ca₃Ti₂O₇ and the higher valence edge in Ca₃Ti₂O₇"}, "standard_errors": {}, "definitions": {"valence_offset_eV": "The film's valence edge less the substrate's.", "conduction_offset_eV": "The film's conduction edge less the substrate's.", "work_of_separation_J_per_m2": "The energy to part the interface into two relaxed slabs, with the film still strained.", "shortest_distance_across_A": "The shortest distance between an atom of the substrate and one of the film.", "interface_dipole_eV": "How far joining raises the film's levels against the substrate's, from where a common vacuum level puts them."}, "search": ["the learned potential PET-MAD, with D3's dispersion, relaxed 32 placings, and has a work of separation of 1.30 J/m² for this one", "La₂Si₂O₇ ends, before relaxing and in one cell of its face, in La, La at 0.4 Å, O₂ at 0.9 Å, O₃ at 1.4 Å (the cut goes through a plane of La₂O, and leaves it partly filled, with La)", "Ca₃Ti₂O₇ ends, before relaxing and in one cell of its face, in Ca₂O₂, Ti₂O₂ at 1.8 Å, O₂ at 2.2 Å"], "other_endings": [], "bonding": "shortest distance across 2.28 Å (Ca–O, the film's atom first); contacts within 1.17 times their covalent radii and 0.7 Å of both atoms' shortest: Ca–O 5.8 per nm² at 2.28–2.58 Å, O–La 4.7 per nm² at 2.28–2.70 Å, Ca–La 1.2 per nm² at 2.92 Å", "structure": {"cell_A": [[5.424, 0.0, 0.0], [-0.094, 15.782, 0.0], [0.0, 0.0, 53.76]], "symbols": "La La O O O O O La O Si O O Si O Si Si O O O La O O O O La O O O Si Si O Si O O Si O La O O O O O La La La La O O O O O La O Si O O Si O Si Si O O O La O O O O La O O O Si Si O Si O O Si O La O O O O O La La La La O O O O O La O Si O O Si O Si Si O O O La O O O O La O O O Si Si O Si O O Si O La O O O O O La La O O Ca Ca O O Ti Ti O O Ca Ca O O O O Ti Ti O O Ca Ca O O O O Ca Ca O O Ti Ti O O Ca Ca O O O O Ti Ti O O Ca Ca O O O O Ca Ca O O Ti Ti O O Ca Ca O O O O Ti Ti O O Ca Ca O O O O Ca Ca O O Ti Ti O O Ca Ca O O O O Ti Ti O O Ca Ca O O O O Ca Ca O O Ti Ti O O Ca Ca O O O O Ti Ti O O Ca Ca O O O O Ca Ca O O Ti Ti O O Ca Ca O O O O Ti Ti O O Ca Ca O O", "substrate_atoms": 132, "positions_from_the_learned_potential_A": [[4.16, 8.81, 6.74], [4.36, 2.79, 6.94], [2.6, 10.46, 6.95], [-0.06, 10.71, 7.31], [1.25, 2.45, 7.17], [4.0, 0.8, 7.56], [0.51, 7.66, 7.4], [3.93, 12.67, 7.95], [2.92, 4.25, 8.14], [1.4, 10.67, 8.05], [3.04, 7.55, 8.26], [0.16, 4.46, 8.21], [1.49, 3.54, 8.35], [5.3, 14.54, 8.62], [1.48, 7.85, 8.69], [4.06, 15.57, 8.8], [1.75, 12.05, 8.78], [2.79, 14.56, 8.94], [1.4, 9.43, 9.12], [4.2, 5.78, 9.59], [1.45, 2.93, 9.89], [1.0, 6.94, 9.92], [4.53, 12.32, 10.03], [4.27, 0.71, 10.15], [1.28, 13.65, 10.53], [3.96, 10.02, 11.11], [2.75, 4.85, 11.27], [3.74, 7.36, 11.36], [1.52, 3.78, 11.28], [4.14, 11.61, 11.42], [0.16, 4.64, 11.55], [4.21, 0.27, 11.7], [-0.08, 15.01, 12.05], [2.79, 12.22, 12.09], [3.97, 8.76, 12.1], [2.75, 15.26, 12.13], [1.4, 6.82, 12.25], [-0.04, 11.92, 12.42], [1.87, 2.88, 12.57], [4.5, 1.54, 12.66], [5.34, 8.67, 12.99], [2.75, 8.84, 13.2], [4.08, 3.81, 13.39], [1.36, 0.88, 13.55], [4.07, 13.66, 13.82], [1.35, 10.73, 13.98], [2.68, 5.7, 14.18], [0.09, 5.87, 14.38], [0.93, 13.0, 14.72], [3.55, 11.66, 14.81], [0.04, 2.62, 14.96], [4.02, 7.72, 15.12], [2.58, 15.06, 15.25], [1.45, 5.78, 15.28], [2.63, 2.32, 15.29], [-0.01, 15.32, 15.32], [1.21, 14.27, 15.67], [5.3, 9.88, 15.78], [1.28, 2.92, 15.97], [3.94, 10.74, 16.07], [1.74, 7.15, 16.08], [2.71, 9.69, 16.18], [1.45, 4.51, 16.28], [4.11, 0.99, 16.76], [1.22, 13.83, 17.24], [0.89, 2.11, 17.31], [4.54, 7.59, 17.35], [4.11, 11.64, 17.42], [1.32, 8.71, 17.89], [3.98, 5.18, 18.38], [2.71, 0.0, 18.47], [3.69, 2.54, 18.58], [1.39, 14.73, 18.58], [4.15, 6.77, 18.68], [0.03, 15.59, 18.88], [4.12, 11.21, 18.98], [5.34, 10.16, 19.33], [2.79, 7.38, 19.37], [3.97, 3.91, 19.38], [2.75, 10.42, 19.41], [1.4, 1.97, 19.53], [5.38, 7.08, 19.7], [1.78, 13.81, 19.85], [4.4, 12.47, 19.94], [5.34, 3.82, 20.27], [2.75, 3.99, 20.48], [3.98, 14.75, 20.67], [1.26, 11.81, 20.83], [4.07, 8.82, 21.1], [1.35, 5.88, 21.26], [2.68, 0.85, 21.46], [0.09, 1.02, 21.66], [0.93, 8.15, 22.0], [3.55, 6.81, 22.09], [-0.05, 13.55, 22.24], [4.02, 2.88, 22.4], [2.58, 10.21, 22.53], [1.45, 0.96, 22.53], [2.48, 13.28, 22.61], [0.01, 10.45, 22.6], [1.23, 9.41, 22.98], [5.29, 5.04, 23.07], [1.14, 13.92, 23.3], [3.93, 5.9, 23.35], [1.68, 2.39, 23.2], [2.71, 4.84, 23.35], [1.36, 15.52, 23.57], [4.05, 11.97, 24.05], [1.18, 8.94, 24.57], [0.63, 13.33, 24.69], [4.46, 2.69, 24.73], [4.02, 6.71, 24.75], [1.27, 3.91, 25.0], [4.32, 0.38, 26.04], [2.44, 11.06, 25.47], [3.3, 13.66, 25.65], [1.21, 10.08, 25.78], [3.89, 2.01, 26.07], [5.32, 10.98, 25.88], [4.12, 6.06, 26.28], [0.12, 5.34, 26.4], [2.29, 2.11, 26.21], [3.79, 14.72, 26.73], [2.79, 5.19, 26.5], [1.41, 12.77, 26.82], [4.71, 2.53, 27.36], [1.48, 9.44, 27.25], [4.13, 7.31, 27.31], [5.07, 14.2, 27.57], [2.52, 14.95, 27.74], [1.5, 7.17, 27.15], [0.89, 0.83, 27.56], [1.98, 4.51, 47.02], [4.71, 2.48, 47.02], [4.3, 4.75, 46.84], [1.61, 2.25, 46.83], [0.23, 5.85, 45.36], [2.97, 1.14, 45.36], [1.82, 4.82, 45.14], [4.54, 2.18, 45.14], [3.5, 3.77, 44.86], [0.79, 3.22, 44.85], [2.09, 2.21, 43.17], [4.79, 4.79, 43.17], [4.49, 1.83, 43.18], [1.76, 5.16, 43.18], [0.76, 3.25, 41.53], [3.47, 3.74, 41.53], [4.56, 2.19, 41.24], [1.83, 4.82, 41.24], [3.0, 1.1, 41.01], [0.26, 5.88, 41.02], [1.64, 2.2, 39.48], [4.35, 4.79, 39.48], [4.68, 2.48, 39.31], [1.96, 4.5, 39.31], [1.98, 1.87, 37.23], [4.66, 5.11, 37.23], [4.37, 2.16, 37.06], [1.63, 4.83, 37.06], [0.28, 3.25, 35.53], [2.99, 3.73, 35.53], [1.85, 2.19, 35.3], [4.54, 4.82, 35.3], [3.48, 1.11, 35.02], [0.74, 5.88, 35.02], [2.08, 4.86, 33.38], [4.78, 2.16, 33.39], [4.45, 4.45, 33.38], [1.78, 2.57, 33.38], [0.75, 5.84, 31.7], [3.44, 1.07, 31.68], [4.52, 4.85, 31.43], [1.79, 2.2, 31.51], [2.92, 3.73, 31.2], [0.22, 3.19, 31.23], [1.51, 4.69, 29.68], [4.17, 2.38, 29.64], [4.65, 5.03, 29.59], [1.89, 1.87, 29.48], [1.92, 15.03, 47.02], [4.64, 13.0, 47.02], [4.24, 15.27, 46.84], [1.54, 12.77, 46.83], [0.26, 0.59, 45.36], [2.91, 11.66, 45.36], [1.75, 15.34, 45.14], [4.48, 12.7, 45.14], [3.44, 14.29, 44.86], [0.73, 13.74, 44.85], [2.03, 12.73, 43.17], [4.72, 15.32, 43.17], [4.42, 12.35, 43.18], [1.7, 15.68, 43.18], [0.69, 13.77, 41.53], [3.4, 14.26, 41.53], [4.5, 12.71, 41.24], [1.77, 15.34, 41.24], [2.94, 11.63, 41.01], [0.29, 0.62, 41.02], [1.58, 12.72, 39.48], [4.29, 15.31, 39.48], [4.61, 13.0, 39.31], [1.9, 15.02, 39.31], [1.91, 12.39, 37.23], [4.6, 15.63, 37.23], [4.3, 12.68, 37.06], [1.56, 15.35, 37.06], [0.22, 13.77, 35.53], [2.92, 14.25, 35.53], [1.79, 12.71, 35.3], [4.48, 15.34, 35.3], [3.42, 11.63, 35.02], [0.77, 0.62, 35.02], [2.06, 15.32, 33.44], [4.73, 12.68, 33.33], [4.42, 14.99, 33.38], [1.73, 13.03, 33.33], [0.84, 0.59, 31.88], [3.43, 11.58, 31.7], [4.57, 15.42, 31.41], [1.81, 12.62, 31.39], [3.13, 14.14, 31.17], [0.34, 13.81, 31.11], [1.77, 15.3, 29.98], [4.31, 12.76, 29.6], [4.95, 0.19, 29.63], [1.95, 12.36, 29.41], [1.95, 9.77, 47.02], [4.67, 7.74, 47.02], [4.27, 10.01, 46.84], [1.57, 7.51, 46.83], [0.2, 11.12, 45.36], [2.94, 6.4, 45.36], [1.78, 10.08, 45.14], [4.51, 7.44, 45.14], [3.47, 9.03, 44.86], [0.76, 8.48, 44.85], [2.06, 7.47, 43.17], [4.76, 10.05, 43.17], [4.45, 7.09, 43.18], [1.73, 10.42, 43.18], [0.73, 8.51, 41.53], [3.43, 9.0, 41.53], [4.53, 7.45, 41.24], [1.8, 10.08, 41.24], [2.97, 6.36, 41.01], [0.23, 11.15, 41.02], [1.61, 7.46, 39.48], [4.32, 10.05, 39.48], [4.65, 7.74, 39.31], [1.93, 9.76, 39.31], [1.95, 7.13, 37.23], [4.63, 10.37, 37.23], [4.33, 7.42, 37.06], [1.6, 10.09, 37.06], [0.25, 8.51, 35.53], [2.95, 8.99, 35.53], [1.82, 7.45, 35.3], [4.51, 10.08, 35.3], [3.45, 6.37, 35.02], [0.71, 11.14, 35.02], [2.07, 10.14, 33.37], [4.74, 7.45, 33.37], [4.43, 9.7, 33.35], [1.73, 7.81, 33.31], [0.75, 11.1, 31.67], [3.43, 6.38, 31.69], [4.5, 10.07, 31.29], [1.76, 7.46, 31.44], [2.93, 8.94, 31.0], [0.21, 8.46, 31.08], [1.56, 10.09, 29.5], [4.22, 7.32, 29.6], [4.68, 10.5, 29.53], [1.82, 6.96, 29.37]], "relaxed_positions_A": [[4.16, 8.81, 6.74], [4.36, 2.79, 6.94], [2.6, 10.46, 6.95], [-0.06, 10.71, 7.31], [1.25, 2.45, 7.17], [4.0, 0.8, 7.56], [0.51, 7.66, 7.4], [3.93, 12.67, 7.95], [2.92, 4.25, 8.14], [1.4, 10.67, 8.05], [3.04, 7.55, 8.26], [0.16, 4.46, 8.21], [1.49, 3.54, 8.35], [5.3, 14.54, 8.62], [1.48, 7.85, 8.69], [4.06, 15.57, 8.8], [1.75, 12.05, 8.78], [2.79, 14.56, 8.94], [1.4, 9.43, 9.12], [4.2, 5.78, 9.59], [1.45, 2.93, 9.89], [1.0, 6.94, 9.92], [4.53, 12.32, 10.03], [4.27, 0.71, 10.15], [1.28, 13.65, 10.53], [3.96, 10.02, 11.11], [2.75, 4.85, 11.27], [3.74, 7.36, 11.36], [1.52, 3.78, 11.28], [4.14, 11.61, 11.42], [0.16, 4.64, 11.55], [4.21, 0.27, 11.7], [-0.08, 15.01, 12.05], [2.79, 12.22, 12.09], [3.97, 8.76, 12.1], [2.75, 15.26, 12.13], [1.4, 6.82, 12.25], [-0.04, 11.92, 12.42], [1.87, 2.88, 12.57], [4.5, 1.54, 12.66], [5.34, 8.67, 12.99], [2.75, 8.84, 13.2], [4.08, 3.81, 13.39], [1.36, 0.88, 13.55], [4.07, 13.66, 13.82], [1.35, 10.73, 13.98], [2.68, 5.7, 14.18], [0.09, 5.87, 14.38], [0.93, 13.0, 14.72], [3.55, 11.66, 14.81], [0.04, 2.62, 14.96], [4.02, 7.72, 15.12], [2.58, 15.06, 15.25], [1.45, 5.78, 15.28], [2.63, 2.32, 15.29], [-0.01, 15.32, 15.32], [1.21, 14.27, 15.67], [5.3, 9.88, 15.78], [1.28, 2.92, 15.97], [3.94, 10.74, 16.07], [1.74, 7.15, 16.08], [2.71, 9.69, 16.18], [1.45, 4.51, 16.28], [4.11, 0.99, 16.76], [1.22, 13.83, 17.24], [0.89, 2.11, 17.31], [4.54, 7.59, 17.35], [4.11, 11.64, 17.42], [1.32, 8.71, 17.89], [3.98, 5.18, 18.38], [2.71, 0.0, 18.47], [3.69, 2.54, 18.58], [1.39, 14.73, 18.58], [4.15, 6.77, 18.68], [0.03, 15.59, 18.88], [4.12, 11.21, 18.98], [5.34, 10.16, 19.33], [2.79, 7.38, 19.37], [3.97, 3.91, 19.38], [2.75, 10.42, 19.41], [1.4, 1.97, 19.53], [5.38, 7.08, 19.7], [1.78, 13.81, 19.85], [4.4, 12.47, 19.94], [5.34, 3.82, 20.27], [2.75, 3.99, 20.48], [3.98, 14.75, 20.67], [1.26, 11.81, 20.83], [4.07, 8.82, 21.1], [1.35, 5.88, 21.26], [2.68, 0.85, 21.46], [0.09, 1.02, 21.66], [0.93, 8.15, 22.0], [3.55, 6.81, 22.09], [-0.05, 13.55, 22.24], [4.02, 2.88, 22.4], [2.58, 10.21, 22.53], [1.45, 0.96, 22.53], [2.48, 13.28, 22.62], [0.0, 10.45, 22.61], [1.22, 9.41, 22.98], [5.29, 5.05, 23.09], [1.14, 13.92, 23.3], [3.92, 5.9, 23.36], [1.68, 2.39, 23.21], [2.7, 4.83, 23.35], [1.36, 15.52, 23.57], [4.04, 11.97, 24.03], [1.17, 8.94, 24.58], [0.62, 13.32, 24.69], [4.45, 2.69, 24.74], [3.98, 6.71, 24.77], [1.28, 3.9, 24.99], [4.32, 0.38, 26.05], [2.45, 11.06, 25.48], [3.29, 13.65, 25.67], [1.21, 10.08, 25.78], [3.88, 2.0, 26.08], [5.32, 10.99, 25.89], [4.12, 6.05, 26.3], [0.13, 5.34, 26.4], [2.29, 2.1, 26.23], [3.78, 14.72, 26.73], [2.79, 5.18, 26.55], [1.4, 12.77, 26.81], [4.7, 2.52, 27.38], [1.47, 9.44, 27.26], [4.15, 7.31, 27.32], [5.07, 14.21, 27.58], [2.52, 14.95, 27.75], [1.5, 7.19, 27.12], [0.88, 0.83, 27.58], [1.98, 4.52, 47.03], [4.7, 2.49, 47.03], [4.3, 4.75, 46.85], [1.6, 2.26, 46.84], [0.23, 5.86, 45.37], [2.97, 1.15, 45.37], [1.81, 4.82, 45.15], [4.54, 2.19, 45.15], [3.5, 3.78, 44.86], [0.79, 3.23, 44.86], [2.09, 2.22, 43.18], [4.79, 4.8, 43.18], [4.48, 1.84, 43.19], [1.76, 5.17, 43.19], [0.76, 3.26, 41.53], [3.46, 3.75, 41.53], [4.56, 2.2, 41.25], [1.83, 4.83, 41.25], [3.0, 1.11, 41.02], [0.26, 5.89, 41.02], [1.64, 2.21, 39.49], [4.35, 4.8, 39.49], [4.68, 2.49, 39.32], [1.96, 4.51, 39.32], [1.98, 1.88, 37.24], [4.66, 5.12, 37.24], [4.36, 2.17, 37.07], [1.63, 4.84, 37.07], [0.28, 3.26, 35.53], [2.98, 3.74, 35.54], [1.85, 2.19, 35.31], [4.54, 4.83, 35.3], [3.48, 1.12, 35.02], [0.74, 5.89, 35.02], [2.08, 4.88, 33.38], [4.78, 2.16, 33.39], [4.45, 4.46, 33.39], [1.79, 2.59, 33.39], [0.75, 5.84, 31.7], [3.43, 1.08, 31.68], [4.52, 4.85, 31.44], [1.79, 2.22, 31.51], [2.9, 3.76, 31.21], [0.19, 3.19, 31.25], [1.51, 4.7, 29.64], [4.16, 2.41, 29.63], [4.65, 5.03, 29.59], [1.88, 1.89, 29.49], [1.92, 15.04, 47.03], [4.64, 13.01, 47.03], [4.24, 15.28, 46.85], [1.54, 12.78, 46.84], [0.26, 0.6, 45.37], [2.91, 11.67, 45.37], [1.75, 15.35, 45.15], [4.48, 12.71, 45.15], [3.44, 14.3, 44.86], [0.73, 13.75, 44.86], [2.03, 12.74, 43.18], [4.72, 15.32, 43.18], [4.42, 12.36, 43.19], [1.7, 15.69, 43.19], [0.69, 13.78, 41.53], [3.4, 14.27, 41.53], [4.49, 12.72, 41.25], [1.77, 15.35, 41.25], [2.94, 11.63, 41.02], [0.29, 0.63, 41.02], [1.58, 12.73, 39.49], [4.29, 15.32, 39.49], [4.61, 13.01, 39.32], [1.9, 15.03, 39.32], [1.91, 12.4, 37.24], [4.6, 15.64, 37.24], [4.3, 12.69, 37.07], [1.56, 15.36, 37.07], [0.21, 13.78, 35.53], [2.92, 14.26, 35.54], [1.78, 12.72, 35.31], [4.48, 15.35, 35.3], [3.42, 11.64, 35.02], [0.77, 0.63, 35.02], [2.06, 15.32, 33.44], [4.74, 12.69, 33.33], [4.43, 15.0, 33.39], [1.73, 13.03, 33.34], [0.84, 0.6, 31.9], [3.43, 11.59, 31.71], [4.57, 15.42, 31.41], [1.81, 12.62, 31.38], [3.13, 14.15, 31.18], [0.33, 13.82, 31.12], [1.79, 15.32, 30.0], [4.32, 12.77, 29.6], [4.94, 0.2, 29.64], [1.94, 12.36, 29.42], [1.95, 9.78, 47.03], [4.67, 7.75, 47.03], [4.27, 10.02, 46.85], [1.57, 7.52, 46.84], [0.2, 11.12, 45.37], [2.94, 6.41, 45.37], [1.78, 10.09, 45.15], [4.51, 7.45, 45.15], [3.47, 9.04, 44.86], [0.76, 8.49, 44.86], [2.06, 7.48, 43.18], [4.75, 10.06, 43.18], [4.45, 7.1, 43.19], [1.73, 10.43, 43.19], [0.72, 8.52, 41.53], [3.43, 9.01, 41.53], [4.53, 7.46, 41.25], [1.8, 10.09, 41.25], [2.97, 6.37, 41.02], [0.23, 11.15, 41.02], [1.61, 7.47, 39.49], [4.32, 10.06, 39.49], [4.64, 7.75, 39.32], [1.93, 9.77, 39.32], [1.94, 7.14, 37.24], [4.63, 10.38, 37.24], [4.33, 7.43, 37.07], [1.59, 10.1, 37.07], [0.25, 8.52, 35.53], [2.95, 9.0, 35.54], [1.82, 7.45, 35.31], [4.51, 10.09, 35.3], [3.45, 6.38, 35.02], [0.71, 11.15, 35.02], [2.07, 10.15, 33.37], [4.75, 7.45, 33.37], [4.43, 9.71, 33.36], [1.73, 7.82, 33.31], [0.75, 11.11, 31.68], [3.43, 6.39, 31.69], [4.5, 10.08, 31.3], [1.77, 7.47, 31.44], [2.92, 8.96, 31.02], [0.2, 8.46, 31.11], [1.56, 10.08, 29.5], [4.22, 7.33, 29.6], [4.67, 10.51, 29.54], [1.8, 6.99, 29.37]], "largest_force_eV_per_A": 0.017}, "notes_on_the_results": {"warnings": ["Alone, the slab of La₂Si₂O₇ has states deep in its gap, as a face that isn't fully reconstructed does. Its bare levels, the dipole and the work may therefore be far from a real surface's, and so may the line-up where the crystals hardly bond."]}, "run_times": ["structure search with the learned potential PET-MAD and D3 (276 atoms): 1,084 s on 16 vCPUs (AMD EPYC).", "r²SCAN+rVV10 potentials and edges of a bulk crystal in our DFT code, 2 runs (24 to 44 atoms): 9 to 11 s each on 16 vCPUs (AMD EPYC).", "HSE06 band edges of a bulk crystal in our DFT code, 2 runs (24 to 44 atoms): 19 s each on 60 vCPUs (AMD EPYC).", "r²SCAN+rVV10 relaxation of a slab in our DFT code, 3 runs (132 to 276 atoms): 195 to 2,150 s each on 16 vCPUs (AMD EPYC, Intel Xeon).", "r²SCAN+rVV10 single point of a slab in our DFT code, 3 runs (132 to 276 atoms): 68 to 344 s each on 16 vCPUs (AMD EPYC)."]}